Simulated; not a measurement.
{"material": "F-43m AlSb(110) on R-3 Ba₂BiSbO₆(10-14)", "family": "junctions of semiconductors and insulators", "design": {"substrate": "Ba2BiSbO6", "film": "AlSb", "fit": 1}, "method": "One abrupt interface between two stoichiometric slabs in vacuum, at 0 K, with the film strained to the substrate. Indices are on the axes of each space group's standard setting. Each crystal was relaxed beforehand in r²SCAN+rVV10 in VASP. The learned potential PET-MAD ranked its faces and endings, and with D3 chose the arrangement, and but for magnetic metals and some other magnets set the film's thinning and inner displacements and each slab's far face, which DFT holds as they are. r²SCAN+rVV10 in our DFT code (PAW, 480 eV, dipole correction) relaxed up to 6 Å on each side of the interface, and the same atoms of each slab alone, for up to three pairs of endings. The values are those of the pair with the highest work of separation less the cost of its two cuts, which is the potential's less what the bare slabs gain in DFT. Band edges are those of the unstrained bulk crystals in HSE06, plus any spin–orbit shift, lined up by the atoms' potentials in each slab's middle, and followed to the interface along any field there. The spin–orbit shifts of Ba₂BiSbO₆ are HSE06's own, on that build. They're how far the whole zone's edges move, against the mean potential, when the coupling is turned on. The spin–orbit shifts of AlSb are from r²SCAN in VASP.", "check_against_measurements": {"summary": "The valence offsets were compared with published measurements on 103 pairs, whatever face was measured, and the conduction offsets on 40, many of them derived from measured gaps. They were 0.91 and 0.93 eV off (root mean square). Half of the valence offsets were within 0.38 eV, but 19 missed by over 1 eV, and the worst by 3.9 eV. Sorted afterwards, those with a face that is said to be made neutral by a partly filled plane, or with a warning of a field, did no better than predicting no change, and those with a gap of over 6 eV were about 1.2 eV off. The work and the dipole are unchecked. About a fifth of the library was added after this comparison: most of its magnets, ordered alloys and semimetals, every crystal of over 24 atoms, and those with Pr, Nd or a noble gas.", "properties": {"valence offset": {"bar": "missed, with a mean error in a change of 0.92 eV, against a bar of 0.35 and 1.76 for predicting no change", "least_change_taken_as_resolved": "0.95 eV"}, "conduction offset": {"bar": "missed, with a mean error in a change of 0.70 eV, against a bar of 0.35 and 1.42 for predicting no change", "least_change_taken_as_resolved": "0.95 eV"}}}, "known_limit": "Our DFT code often warns that a k-mesh, which is shifted off Γ, lacks the crystal's symmetry. For 107 bulk crystals with that warning, the HSE06 gaps were within 0.1 eV of VASP's. Its effect on the slabs is untested.", "warnings": ["Nothing tests how far the two crystals would react in time, or whether this interface could be grown. Other faces, endings or oxygen contents can give very different values."], "caution": "Some of these results are doubtful; see the notes after them.", "substrate": {"formula": "Ba2BiSbO6", "space_group": "R-3", "lattice_lengths_A": [6.066, 6.066, 14.669], "face": "(10-14)", "cells_in_the_ending": 1, "outer_planes_before_relaxing": "O₂, Ba₂BiSbO₂ at 1.5 Å, O₃ at 2.9 Å (the cut goes through a plane of O₄, and leaves it partly filled, with O₂)", "on_the_relaxed_bare_face": "each element's outermost atom lies at a depth of 0.0 Å for O, 0.9 Å for Bi, 1.0 Å for Ba and 1.2 Å for Sb", "hse06_gap_eV": 2.59, "r2scan_rvv10_gap_without_spin_orbit_coupling_eV": 2.34, "spin_orbit_coupling_included": true, "bare_ionisation_energy_eV": 5.64, "bare_electron_affinity_eV": 3.04}, "film": {"formula": "AlSb", "space_group": "F-43m", "lattice_lengths_A": [6.165, 6.165, 6.165], "face": "(110)", "cells_in_the_ending": 1, "outer_planes_before_relaxing": "AlSb, AlSb at 2.2 Å", "on_the_relaxed_bare_face": "each element's outermost atom lies at a depth of 0.0 Å for Sb and 0.8 Å for Al", "note": "The lattice lengths are the unstrained crystal's, and the bare levels the strained film's.", "hse06_gap_eV": 1.55, "r2scan_rvv10_gap_without_spin_orbit_coupling_eV": 1.45, "spin_orbit_coupling_included": true, "bare_ionisation_energy_eV": 4.99, "bare_electron_affinity_eV": 3.43}, "fit": "2 cells of AlSb(110) on 1 of Ba₂BiSbO₆(10-14), with [001] along [1-210], in 51.8 Å² and 104 atoms; the film is strained by −1.6% and −2.0% in the plane and +1.2% along its normal", "values": {"valence_offset_eV": 1.49, "conduction_offset_eV": 0.45, "work_of_separation_J_per_m2": 1.38, "shortest_distance_across_A": 1.76, "interface_dipole_eV": 0.84, "alignment": "staggered (type II), with the lower conduction edge in Ba₂BiSbO₆ and the higher valence edge in AlSb"}, "standard_errors": {}, "definitions": {"valence_offset_eV": "The film's valence edge less the substrate's.", "conduction_offset_eV": "The film's conduction edge less the substrate's.", "work_of_separation_J_per_m2": "The energy to part the interface into two relaxed slabs, with the film still strained.", "shortest_distance_across_A": "The shortest distance between an atom of the substrate and one of the film.", "interface_dipole_eV": "How far joining raises the film's levels against the substrate's, from where a common vacuum level puts them."}, "search": ["the learned potential PET-MAD, with D3's dispersion, relaxed 32 placings of 2 pairs of endings, and has a work of separation of 1.45 J/m² for this one", "Ba₂BiSbO₆ ends, before relaxing and in one cell of its face, in O₂, Ba₂BiSbO₂ at 1.5 Å, O₃ at 2.9 Å (the cut goes through a plane of O₄, and leaves it partly filled, with O₂)", "AlSb ends, before relaxing and in one cell of its face, in AlSb, AlSb at 2.2 Å"], "other_endings": ["in the same DFT with Ba₂BiSbO₆ ending in O₂, Ba₂BiSbO₂ at 1.7 Å (the cut goes through a plane of O₃, and leaves it partly filled, with O₂), which ranks 0.43 J/m² behind: valence offset +1.37 eV, conduction offset +0.33 eV, dipole +0.74 eV and work of separation 1.02 J/m², with a bare ionisation energy of 5.62 eV for Ba₂BiSbO₆ and Al–O nearest across (its joined cell's furthest atom, of O, moved 2.92 Å; less sure, for a rearranged joined cell, a rearranged bare slab and the start of a reaction or of mixing)"], "bonding": "shortest distance across 1.76 Å (Al–O, the film's atom first); contacts within 1.17 times their covalent radii and 0.7 Å of both atoms' shortest: Al–O 3.9 per nm² at 1.76–1.77 Å, Sb–Ba 3.9 per nm² at 3.38 Å", "structure": {"cell_A": [[6.066, 0.0, 0.0], [0.0, 8.542, 0.0], [0.0, 0.0, 56.0]], "symbols": "O O O Ba Bi Sb Ba O O O O O O Ba Bi Sb Ba O O O O O O Ba Bi Sb Ba O O O O O O Ba Bi Sb Ba O O O O O O Ba Bi Sb Ba O O O O O O Ba Bi Sb Ba O O O Al Sb Al Sb Al Sb Al Sb Al Sb Al Sb Al Sb Al Sb Al Sb Al Sb Al Sb Al Sb Al Sb Al Sb Al Sb Al Sb Al Sb Al Sb Al Sb Al Sb Al Sb Al Sb", "substrate_atoms": 60, "positions_from_the_learned_potential_A": [[0.74, 4.13, 7.36], [4.37, 8.42, 7.38], [2.7, 1.83, 8.6], [5.76, 1.99, 8.35], [2.58, 4.12, 8.23], [2.93, 8.39, 8.61], [5.7, 6.21, 8.39], [2.85, 6.4, 8.63], [1.05, 8.34, 9.18], [4.8, 3.99, 9.9], [3.95, 8.44, 10.27], [1.66, 4.2, 10.21], [5.86, 6.11, 11.4], [3.03, 6.15, 11.45], [6.02, 8.41, 11.43], [6.06, 4.12, 11.39], [3.0, 2.09, 11.45], [0.23, 2.13, 11.47], [4.53, 3.92, 12.68], [1.78, 8.23, 12.88], [1.25, 4.33, 12.96], [4.57, 0.09, 13.16], [2.75, 1.87, 14.4], [6.07, 2.03, 14.42], [3.03, 4.16, 14.42], [3.03, 8.43, 14.42], [6.07, 6.29, 14.43], [3.32, 6.46, 14.44], [1.5, 8.23, 15.68], [4.82, 3.99, 15.89], [4.28, 0.1, 15.97], [1.54, 4.4, 16.17], [5.78, 6.18, 17.41], [3.03, 6.34, 17.42], [6.07, 8.47, 17.43], [6.07, 4.2, 17.43], [3.03, 2.06, 17.44], [0.29, 2.22, 17.45], [4.53, 4.0, 18.69], [1.78, 8.3, 18.89], [1.25, 4.41, 18.98], [4.57, 0.17, 19.18], [2.84, 1.93, 20.44], [0.01, 2.06, 20.47], [3.03, 4.23, 20.37], [3.07, 8.49, 20.44], [0.01, 6.44, 20.48], [3.3, 6.51, 20.41], [1.65, 8.36, 21.82], [4.77, 4.14, 21.85], [4.53, 0.06, 21.92], [1.57, 4.29, 22.35], [5.78, 6.23, 23.21], [3.09, 6.38, 23.23], [5.96, 8.5, 23.71], [5.95, 4.23, 23.43], [3.06, 2.08, 23.23], [5.96, 2.22, 23.25], [4.29, 4.17, 24.66], [4.06, 8.5, 24.74], [2.9, 8.43, 47.81], [1.64, 2.02, 48.64], [0.4, 2.03, 46.27], [4.9, 8.43, 46.11], [3.38, 8.43, 43.93], [1.82, 2.02, 43.98], [0.37, 2.01, 41.75], [4.89, 8.42, 41.75], [3.4, 8.42, 39.55], [1.85, 2.01, 39.55], [0.37, 2.01, 37.34], [4.89, 8.42, 37.34], [3.4, 8.42, 35.13], [1.85, 2.01, 35.13], [0.37, 2.01, 32.93], [4.89, 8.42, 32.92], [3.43, 8.42, 30.68], [1.87, 2.0, 30.76], [0.39, 2.03, 28.54], [4.91, 8.42, 28.48], [3.29, 8.45, 26.32], [1.76, 2.08, 26.36], [2.9, 4.16, 47.81], [1.64, 6.29, 48.64], [0.4, 6.3, 46.27], [4.9, 4.16, 46.11], [3.38, 4.15, 43.93], [1.82, 6.29, 43.98], [0.37, 6.28, 41.75], [4.89, 4.15, 41.75], [3.4, 4.15, 39.55], [1.85, 6.28, 39.55], [0.37, 6.28, 37.34], [4.89, 4.15, 37.34], [3.4, 4.15, 35.13], [1.85, 6.28, 35.13], [0.37, 6.28, 32.93], [4.89, 4.15, 32.92], [3.4, 4.15, 30.69], [1.87, 6.29, 30.75], [0.4, 6.28, 28.53], [4.9, 4.16, 28.51], [3.47, 4.17, 26.23], [1.75, 6.24, 26.31]], "relaxed_positions_A": [[0.74, 4.13, 7.36], [4.37, 8.42, 7.38], [2.7, 1.83, 8.6], [5.76, 1.99, 8.35], [2.58, 4.12, 8.23], [2.93, 8.39, 8.61], [5.7, 6.21, 8.39], [2.85, 6.4, 8.63], [1.05, 8.34, 9.18], [4.8, 3.99, 9.9], [3.95, 8.44, 10.27], [1.66, 4.2, 10.21], [5.86, 6.11, 11.4], [3.03, 6.15, 11.45], [6.02, 8.41, 11.43], [6.06, 4.12, 11.39], [3.0, 2.09, 11.45], [0.23, 2.13, 11.47], [4.53, 3.92, 12.68], [1.78, 8.23, 12.88], [1.25, 4.33, 12.96], [4.57, 0.09, 13.16], [2.75, 1.87, 14.4], [6.07, 2.03, 14.42], [3.03, 4.16, 14.42], [3.03, 8.43, 14.42], [6.07, 6.29, 14.43], [3.32, 6.46, 14.44], [1.5, 8.23, 15.68], [4.82, 3.99, 15.89], [4.28, 0.1, 15.97], [1.54, 4.4, 16.17], [5.78, 6.18, 17.41], [3.03, 6.34, 17.42], [6.07, 8.47, 17.43], [6.07, 4.2, 17.43], [3.03, 2.06, 17.44], [0.29, 2.22, 17.45], [4.53, 4.0, 18.69], [1.78, 8.3, 18.89], [1.25, 4.41, 18.98], [4.57, 0.17, 19.18], [2.87, 1.93, 20.43], [0.01, 2.07, 20.5], [3.05, 4.22, 20.39], [3.07, 8.49, 20.43], [0.02, 6.43, 20.51], [3.3, 6.51, 20.4], [1.66, 8.38, 21.8], [4.75, 4.17, 21.87], [4.55, 0.04, 21.92], [1.54, 4.27, 22.3], [5.77, 6.24, 23.19], [3.09, 6.36, 23.22], [5.93, 8.51, 23.7], [5.95, 4.23, 23.47], [3.07, 2.09, 23.22], [5.89, 2.22, 23.22], [4.26, 4.18, 24.65], [4.03, 8.49, 24.71], [2.85, 8.43, 47.8], [1.58, 2.02, 48.63], [0.34, 2.02, 46.26], [4.85, 8.43, 46.1], [3.32, 8.42, 43.92], [1.77, 2.02, 43.98], [0.31, 2.01, 41.75], [4.83, 8.42, 41.75], [3.35, 8.42, 39.54], [1.8, 2.01, 39.54], [0.31, 2.01, 37.33], [4.83, 8.42, 37.33], [3.35, 8.42, 35.13], [1.8, 2.01, 35.13], [0.31, 2.01, 32.92], [4.83, 8.42, 32.92], [3.37, 8.42, 30.69], [1.8, 1.99, 30.73], [0.32, 2.02, 28.53], [4.82, 8.41, 28.44], [3.21, 8.45, 26.27], [1.7, 2.12, 26.31], [2.85, 4.16, 47.8], [1.58, 6.29, 48.63], [0.34, 6.3, 46.26], [4.85, 4.16, 46.1], [3.32, 4.15, 43.92], [1.77, 6.29, 43.98], [0.31, 6.28, 41.75], [4.83, 4.15, 41.75], [3.35, 4.15, 39.54], [1.8, 6.28, 39.54], [0.31, 6.28, 37.33], [4.83, 4.15, 37.33], [3.35, 4.15, 35.13], [1.8, 6.28, 35.13], [0.31, 6.28, 32.92], [4.83, 4.15, 32.92], [3.33, 4.14, 30.71], [1.8, 6.3, 30.73], [0.31, 6.26, 28.53], [4.83, 4.14, 28.52], [3.46, 4.15, 26.23], [1.71, 6.17, 26.3]], "largest_force_eV_per_A": 0.039}, "notes_on_the_results": {"warnings": ["Ba₂BiSbO₆'s bare levels, and so the dipole, are those of its partly filled plane, and may be far from a real surface's. So may the line-up, where the crystals hardly bond.", "The joined cell has next to no gap in r²SCAN, so the offsets depend on how the states there are filled.", "The joined cell has rearranged, moving an atom of O in Ba₂BiSbO₆ by 2.2 Å, and another search could end elsewhere.", "The comparison with measurements had no search of the whole zone, and took every spin–orbit shift from r²SCAN, so it doesn't test how the edges of Ba₂BiSbO₆ are found here."]}, "run_times": ["structure search with the learned potential PET-MAD and D3 (104 atoms): 239 s on 16 vCPUs (AMD EPYC).", "r²SCAN+rVV10 potentials and edges of a bulk crystal in our DFT code, 2 runs (2 to 10 atoms): 5 to 8 s each on 16 vCPUs (AMD EPYC).", "HSE06 band edges of a bulk crystal in our DFT code, 2 runs (2 to 10 atoms): 11 to 15 s each on 16 vCPUs (AMD EPYC, Intel Xeon).", "r²SCAN+rVV10 relaxation of a slab in our DFT code, 5 runs (44 to 104 atoms): 78 to 702 s each on 16 vCPUs (Intel Xeon).", "r²SCAN+rVV10 single point of a slab in our DFT code, 5 runs (44 to 104 atoms): 51 to 372 s each on 16 vCPUs (Intel Xeon).", "HSE06 band edges of Ba₂BiSbO₆, at listed points and over the zone, in our DFT code (10 atoms): 13 s on 16 vCPUs (AMD EPYC).", "HSE06 band edges of Ba₂BiSbO₆ over the zone, without and with spin–orbit coupling, each started from r²SCAN, in our DFT code (10 atoms): 150 s on 16 vCPUs (Intel Xeon).", "HSE06 band edges of AlSb, at listed points and over the zone, in our DFT code (2 atoms): 10 s on 16 vCPUs (AMD EPYC)."]}